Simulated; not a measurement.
{"reaction": "SiCl(CH3)3 + Si(OH)(CH3)(OSiH3)2 → Si(CH3)(OSiH3)2(OSi(CH3)3) + HCl", "site": "Si(OH)(CH3)(OSiH3)2 stands for a silanol beside a methyl. The surface is a low-k SiOCH.", "what": "Exchange. It breaks Si–Cl and H–O, and makes Si–O and H–Cl.", "about": "In area-selective deposition, unwanted growth often starts at a few sites or flaws of the surface that should stay bare. This is one first reaction at such a site, of a precursor, a fragment of one, an inhibitor, a co-reactant or a by-product. The second reactant is a small molecule that stands for one site of a surface, and its other groups only cap the bonds that would go on into the solid. It's free in the gas, so it lacks the solid's stiffness, crowding and neighbouring sites, and a cap that bends round and binds can set a value or a trend. Each molecule is taken as a monomer, though some dimerise, as many of Al's do. The entropies and rates are those of two free molecules, so they don't give a chance of sticking to a surface. The reaction was listed by rule, so the same pair may react faster in another way, and its molecules may never have been made. A complex may be held by a cap, and needn't be the lowest. Formulas show which atoms were joined at the start, and no multiple bonds.", "method": {"program": "PySCF 2.15.1, in Gaussian basis sets with density fitting. Elements beyond Kr have scalar-relativistic core potentials, and lighter ones no relativity.", "search": "The learned potential OrbMol-v2 searched each molecule's shapes, conformers and spins. It sought the path from random guesses with the bonds half made, and by drawing the free molecules together, and followed each saddle down on both sides. Isomers of one complex are taken to interconvert freely.", "structures": "The lowest few forms of each molecule and the lowest path's saddles were relaxed in ωB97X-D3(BJ), in def2-TZVP with def2-SVP on C and H. So were that path's intermediates, and the reactants' complex and the deepest one where the potential binds them by over 34 kJ/mol, in one whole spin. That functional also gave the harmonic vibrations (by finite differences), the dipoles, the Mayer bond orders and the Hirshfeld charges, whose free atoms are spherical, spin-restricted Hartree–Fock ones.", "energies": "Single points on those structures in def2-TZVPD, with no counterpoise correction. ωB97M-V is the main method, and each molecule has the spin that is lowest in it. Open shells are unrestricted, and so is a singlet saddle, pair's complex or molecule with a partly filled d shell, where ωB97X-D3(BJ) finds that lower. Those states were tested for stability only in that functional, from which the others start. The d⁰ molecules of Cr, Ru and Os were tested too, unless a doubt says otherwise, but are taken as open shells only where all four functionals prefer that by 8 kJ/mol or more, since exact exchange favours it. Other singlet molecules are restricted and untested. r²SCAN has no exact exchange, and usually puts barriers too low. Spin–orbit coupling is left out, but for the levels of free O, OH and halogen atoms, which are from separate first-order PBE0 runs in our DFT code.", "thermal_terms": "Ideal gases at 1 bar, of rigid rotors with unscaled harmonic vibrations, each in one conformer. The entropy of modes under about 100 cm⁻¹ is damped by Grimme's formula. All the methods share these terms.", "rates": "Transition-state theory from the free reactants over each saddle, with Eckart's tunnelling. That is in series with their meeting, as hard spheres 5 Å across, and with the products' parting, by detailed balance with such a meeting (or for a single product, with its falling apart at kT/h). They're forward rates, in the limit of high pressure, with any complex in a steady state. An error of 10 kJ/mol changes one eightfold at 300 °C. The shared entropies' error can be tenfold too, and isn't in the spread."}, "known_errors": ["Against measurements on small molecules, ωB97M-V missed three of our five marks. Its reaction enthalpies are off by 7 kJ/mol on average (8%) in 27 cases with no transition metal, which passed, and by 20 (24%) in 14 with one, which missed. Its 16 rates of abstraction are off threefold on average, which passed. Its 12 other rates are off twentyfold, and their changes between like cases by 106%, which missed. The worst are its only two of transition metals: Ti(NMe2)4 with NH3 is ten million times too slow, for no known reason, and Fe(CO)4 with H2, which changes spin, 20,000 times too fast. Its 20 activation energies are off by 7 kJ/mol (42%), which missed. In that order CCSD(T), which lacks that Ti case, is off by 6%, 16%, elevenfold, eightfold and 21%. Four more cases have no calculated rate. Nearly all the rates are of silanes and germanes, and none is of Mo, W, Ru, Rh or Ir, nor of an exchange between centres, a silylation, an addition to an oxo or a transfer of O.", "In 47 random cases with a rate, most of them small, a separate search from other random starts gave one over ten times higher in 1 (2%), by 300,000 times, and over ten times lower in 2.", "DFT refines only the potential's lowest saddle for a stage, unless that fails. ", "No site's model was checked against a measurement on a surface. So a small difference between two sites may be chance."], "molecules": {"SiCl(CH3)3": {"spin": "singlet", "reacting_bonds": ["Si–Cl 2.08 Å, order 1.09"], "charges_e": ["Si +0.39"], "dipole_D": 2.32, "symmetry_number": 3}, "Si(OH)(CH3)(OSiH3)2": {"spin": "singlet", "reacting_bonds": ["H–O 0.96 Å, order 0.93"], "dipole_D": 0.54, "symmetry_number": 1}, "Si(CH3)(OSiH3)2(OSi(CH3)3)": {"spin": "singlet", "reacting_bonds": ["Si–O 1.66 Å, order 1.05"], "charges_e": ["Si +0.46"], "dipole_D": 1.05, "symmetry_number": 1}, "HCl": {"spin": "singlet", "reacting_bonds": ["H–Cl 1.28 Å, order 0.99"], "dipole_D": 1.26, "symmetry_number": 1}}, "reaction_enthalpy_at_298_K_kJ_mol": {"ωB97M-V": -21.1, "PW6B95-D3(BJ)": -23.1, "PBE0-D3(BJ)": -16.2, "r²SCAN-D4": -18.7, "range": "6.9 kJ/mol, 35% of their mean size", "signs": "agree"}, "of_which_zero_point_kJ_mol": -7.3, "reaction_entropy_at_298_K_J_mol_K": -45.3, "ωB97M-V_reaction_free_energy_at_1_bar_kJ_mol": {"100 °C": -3.6, "200 °C": 1.6, "300 °C": 7.0, "400 °C": 12.3}, "paths": [{"whole_spin": "singlet", "tries": 224, "path": "The lowest found. A lower one may exist.", "stages": [{"saddle_between": "the reactants' complex and the products' complex, by descents on the potential, whose saddle is like this one", "imaginary_mode_cm-1": "156i", "enthalpy_over_the_free_reactants_at_298_K_kJ_mol": {"ωB97M-V": 94.2, "PW6B95-D3(BJ)": 91.6, "PBE0-D3(BJ)": 93.6, "r²SCAN-D4": 95.3, "range": "3.7 kJ/mol, 4% of their mean size", "signs": "agree"}, "of_which_zero_point_kJ_mol": 6.8, "entropy_at_298_K_J_mol_K": -207.5, "parting": ["Si–Cl 2.38 Å, order 0.70", "H–O 0.99 Å, order 0.81"], "forming": ["Si–O 2.04 Å, order 0.49", "H–Cl 1.98 Å, order 0.17"], "charge_on_the_first_reactants_atoms_e": -0.15, "structure_Å": "C 0.00 0.00 0.00; H -1.01 0.41 0.17; H 0.65 0.84 -0.28; H -0.06 -0.71 -0.84; Si 0.65 -0.84 1.53; C 2.52 -0.98 1.67; H 2.80 -1.24 2.70; H 2.90 -1.77 1.00; H 3.01 -0.02 1.43; C 0.23 -2.68 1.36; H 0.81 -3.08 0.51; H -0.83 -2.89 1.15; H 0.54 -3.25 2.25; Cl 0.82 1.19 2.75; C -3.18 -0.65 4.52; H -4.08 -1.17 4.87; H -2.55 -0.43 5.41; H -3.48 0.31 4.07; Si -2.27 -1.69 3.31; O -0.92 -0.81 2.83; H -0.75 0.08 3.23; O -1.78 -3.08 3.97; Si -1.70 -4.70 3.67; H -2.15 -5.00 2.29; H -0.30 -5.15 3.87; H -2.59 -5.39 4.64; O -3.15 -2.02 1.99; Si -3.63 -1.38 0.55; H -3.58 0.10 0.62; H -5.02 -1.82 0.30; H -2.74 -1.87 -0.53"}]}], "rates": {"°C": [100, 200, 300, 400], "log10_rate_constant_cm3_per_molecule_and_s": {"ωB97M-V": [-30.5, -27.6, -25.7, -24.4], "PW6B95-D3(BJ)": [-30.2, -27.3, -25.5, -24.2], "PBE0-D3(BJ)": [-30.4, -27.6, -25.7, -24.3], "r²SCAN-D4": [-30.7, -27.7, -25.8, -24.4], "range": [0.5, 0.4, 0.3, 0.2]}, "ωB97M-V_log10_chance_per_collision": [-21.0, -18.1, -16.3, -14.9], "ωB97M-V_limited_at_300_°C_by": "a saddle", "ωB97M-V_tunnelling_factor_at_the_highest_saddle": [1.0, 1.0, 1.0, 1.0]}, "run_times": ["search over shapes, conformers and spins, with the learned potential OrbMol-v2, 3 runs (2 to 17 atoms): 10 to 109 s each on 4 vCPUs (AMD EPYC).", "ωB97X-D3(BJ) relaxations and vibrations, and single points in four functionals, in PySCF, 2 runs (14 to 17 atoms): 279 to 1,464 s each on 8 vCPUs (AMD EPYC, Intel Xeon).", "search over shapes, conformers and spins, with the learned potential OrbMol-v2 (29 atoms): 266 s on 16 vCPUs (AMD EPYC).", "ωB97X-D3(BJ) relaxations and vibrations, and single points in four functionals, in PySCF (29 atoms): 3,114 s on 16 vCPUs (AMD EPYC).", "ωB97X-D3(BJ) relaxations and vibrations, and single points in four functionals, in PySCF (2 atoms): 8 s on 4 vCPUs (AMD EPYC).", "search for a reaction's path, with the learned potential OrbMol-v2, 2 runs (31 atoms): 1,768 to 2,034 s each on 16 vCPUs (AMD EPYC).", "ωB97X-D3(BJ) saddle search and vibrations, and single points in four functionals, in PySCF (31 atoms): 5,770 s on 16 vCPUs (Intel Xeon)."]}